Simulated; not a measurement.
{"series": "Defects between the sites in wurtzite AlN, at the charge 0", "what_changes": "the guest", "about": "These values are gathered from the members' own records, and the series may have further members that aren't given here. A pair of members is compared in the methods that have both. The methods disagree on it if two put it in opposite orders, each by more than any stated margin, and it's otherwise too close to tell if one is within that margin. Signs are counted likewise. A percentage is null where the mean size is within the margin. Agreement between methods doesn't show that they're right.", "quantities": [{"quantity": "the relaxation volume, in Å³", "methods_and_checks": ["Plane-wave PAW DFT, from supercells' stresses, with each method on its own lattice. Against measurements, and as a share of their mean size, HSE06 missed the volumes of 12 dopants in Si, Ge, GaAs and diamond by 20% on average, the pressure shifts of 16 levels in Si, Ge, GaAs and InP by 19%, and the traceless dipoles of 6 defects in Si and diamond by 26%, with every clear sign right. Most of those levels' shifts are largely the band's own. No other host was checked, and so no oxide or nitride."], "members": [{"member": "an interstitial Al", "HSE06": 19.3, "DD-r²SCAN": 19.1, "r²SCAN": 19.7}, {"member": "an interstitial C", "HSE06": 13.1, "DD-r²SCAN": 13.0, "r²SCAN": 13.2}, {"member": "an interstitial N", "HSE06": 10.9, "DD-r²SCAN": 10.8, "r²SCAN": 11.0}, {"member": "an interstitial O", "HSE06": 9.3, "DD-r²SCAN": 9.2, "r²SCAN": 9.4}], "agreement": {"margin": 0.7, "all methods": {"on_each_member's_sign": {"agree": 4, "disagree": 0}, "on_each_pair's_order": {"agree": 6, "disagree": 0}}, "DD-r²SCAN against HSE06": {"on_each_member's_sign": {"agree": 4, "disagree": 0}, "on_each_pair's_order": {"agree": 6, "disagree": 0}, "mean_difference": -0.125, "mean_absolute_difference_as_percent_of_the_mean_size": 1.0, "mean_absolute_difference_in_changes_between_members_as_percent_of_their_mean_size": 0.9}, "r²SCAN against HSE06": {"on_each_member's_sign": {"agree": 4, "disagree": 0}, "on_each_pair's_order": {"agree": 6, "disagree": 0}, "mean_difference": 0.175, "mean_absolute_difference_as_percent_of_the_mean_size": 1.3, "mean_absolute_difference_in_changes_between_members_as_percent_of_their_mean_size": 2.8}}}]}